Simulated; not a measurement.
{"formula": "LaYSi", "space_group": "I4/mmm", "property": "plasma frequency and Fermi velocity", "method": {"name": "r²SCAN", "program": "The DFT code and BoltzTraP2 26.3.1", "known_error": "In our tests on 28 metals, its plasma frequencies missed the measured ones by 13% in the median and were mostly too high, most of all in the magnets Fe and FeSn, at 1.7 and 2.6 times the measured."}, "notes": ["BoltzTraP2 interpolated the bands from 278 irreducible k-points. The sums over the Fermi surface are at 300 K, without spin–orbit coupling. The plasma frequency is Drude's, unscreened. All electrons are taken to have one mean free path λ, which isn't calculated. Correlations that make electrons heavier are left out.", "These are the figures of the magnetic order that is given, and can change much with that order.", "The remaining notes are on the crystal's structure and ground state.", "r²SCAN can give a metal moments that are too large, or that the real one lacks, and can choose the wrong order."], "values": {"plasma_frequency_eV": 2.18, "rms_fermi_velocity_1e5_m_per_s": 2.84, "resistivity_times_mean_free_path_1e-16_ohm_m2": 31.0, "lowest_plasma_frequency_eV": 1.22, "highest_plasma_frequency_eV": 2.53, "resistivity_times_mean_free_path_along_best_axis_1e-16_ohm_m2": 23.1, "resistivity_times_mean_free_path_along_worst_axis_1e-16_ohm_m2": 95.9, "spin_polarisation_of_current_percent": 54}, "structure": {"cell": {"a": 4.522, "c": 16.634}, "sites": [["La", "4e", 0, 0, 0.1812], ["Y", "4c", 0, 0.5, 0], ["Si", "4e", 0, 0, 0.3754]], "relaxed_in": "r²SCAN", "starting_structure": "a guess, made by putting other elements into another crystal's structure, and relaxing or resizing it with learned potentials"}, "ground_state": {"method": "r²SCAN", "program": "dft", "energy_above_hull_meV_per_atom": 35, "magnetic_order": "ferromagnetic"}, "notes_on_the_results": {"notes": ["The plasma frequency is 2.53 eV in the ab plane and 1.22 along c, with a root mean square of 2.18.", "The resistivity times λ is 23.1 × 10⁻¹⁶ Ω m² in the ab plane and 95.9 along c, with a harmonic mean of 31.0.", "The mean plasma frequency is 1.91 eV for the majority spin and 1.05 eV for the minority spin, which add in squares. In these sums the two spins have 0.46 and 0.18 states per eV and atom, with root-mean-square velocities of 2.95 and 2.55 × 10⁵ m/s. With one relaxation time, the current's spin polarisation is 54%, in favour of the majority spin."]}, "run_times": {"this_property": ["r²SCAN single point with band energies (6 atoms, 512 k-points, bands at 48 k-points, spin-polarised): 26 s on 4 vCPUs (AMD EPYC).", "r²SCAN single point with band energies, 4 runs (6 atoms, 512 k-points, spin-polarised): from 14 s (bands at 157 k-points) to 25 s (bands at 320 k-points) on 16 vCPUs, summing to 83 s.", "BoltzTraP2, band interpolation and Boltzmann transport, 3 runs (6 atoms, 11 bands): from 3 s (48 irreducible k-points) to 6 s (278 irreducible k-points) on 4 vCPUs (AMD EPYC), summing to 12 s.", "Together these used 25 vCPU-minutes."]}}